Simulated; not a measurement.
{"title": "H dissolved in IrO₂, between its sites and at its vacancies", "series": ["H in conducting borides, oxides and phosphides, at vacancies", "H in conducting borides, oxides and phosphides, between the sites", "Light impurities in IrO₂, at Ir vacancies", "Light impurities in IrO₂, at O vacancies", "Light impurities in IrO₂, between the sites"], "method": "Plane-wave PAW DFT in VASP 6.6.1, in a neutral periodic cell of the ideal crystal, of fixed size, with no spin–orbit coupling. The supercells have no spin, though PBEsol tested the guest's main structures for a moment. The learned potentials PET-MAD-S 1.6 and PET-OMat-S 1.0 proposed structures and shaped the optimiser's steps, and give none of the values. r²SCAN relaxed them with quicker settings: a coarse 2×2×2 k-mesh, a smearing of 0.2 eV, a cutoff of 400 eV, and softer PAW datasets, some with fewer semicore shells. Those also gave the guest's force constants, by central differences with the host held still. Its final energies are single points at 500 eV, with the recommended or harder datasets, on a 5×5×5 mesh in the coarse mesh's density (Harris's energy), extrapolated from a smearing of 0.1 eV to none. For those each structure was given any symmetry that it had within 0.1 Å, and stretched to those datasets' lattice, which was relaxed at 800 eV. r²SCAN+rVV10, PBEsol and RPBE gave single points at those structures on the coarse mesh, stretched to each one's own lattice (for r²SCAN+rVV10 only to first order, by the pressure), and take r²SCAN's correction for the mesh and its force constants. Each relaxed its own gases and elements.", "search": "Each potential relaxed the guest from starts all over the crystal and within 2.8 Å of each vacancy, and shook the lowest forms. Forms with a neighbour of another element in the vacancy, and the guest at that neighbour's site, were also sought. r²SCAN screened the unlike low ones by single points, and relaxed the likeliest. A lower form can be missed, and the guest meets no other defect or guest. Twenty random cases were searched again, harder and from another seed but with the same potentials. They gave no lower interstitial, and one trap that was 0.04 eV lower. ", "definitions": "A solution energy is that of putting one guest atom in the crystal, in the lowest form found, and is positive where that costs energy. It's static unless it has the zero-point energies, of the guest and the gas alone. At a vacancy the guest may take the empty site or lie beside it, and the removed atom joins its own pure element (face-centred cubic Ir; O₂ gas), so those energies are lower in a crystal that is poor in that element, and the sites are not for one equilibrium. A binding energy is that gained when an interstitial guest meets a vacancy that is already there. A solubility is the guests per host atom in equilibrium with 1 bar of each named gas, for an ideal gas and guests that don't meet. Above about −2 it only says how far the guest's activity must fall for the solution to be dilute, and any compound that the guest forms with the host would cap it. Values at a temperature count the guest's own harmonic vibrations and its equivalent places, but not the host's vibrations, expansion, melting or changes of phase, which can be worth a decade or two. A relaxation volume is the defect's swelling of the crystal at a fixed shape: the rise in the cell's pressure times its volume, over the bulk modulus for an even scaling of the perfect crystal. A free crystal's can differ much where the crystal is anisotropic or its atoms shift under pressure, and a small one even in sign. The strain energy is roughly what the even swelling would release, and hasn't been taken off.", "known_errors": "We found no sound measurement for this sort of guest and host, so these values are unchecked. In tests, a still finer mesh moved solution and binding energies by up to 0.07 eV (6%) in eight cases, harder datasets at 600 eV by up to 0.04 eV (1%) in six, and a self-consistent density moved five solution energies by up to 0.03 eV (1%). Seventeen metals' vacancies were within 3% of a second program's. The fine mesh's own correction can be 0.6 eV (20 to 60%), so the other methods, which borrow it, aren't wholly independent. The cell's size wasn't tested. Relaxation volumes come from the coarse mesh, and were up to 12% off for five interstitials, and probably about 20% for copper's vacancy, though one doubtful test gave 50%.", "host": {"name": "IrO₂", "structure": "rutile", "space_group": "P4_2/mnm (136)", "r²SCAN lattice constants, Å": [4.505, 4.505, 3.177], "r²SCAN bulk modulus, under a uniform stretch with no relaxation, GPa": 307, "supercell": "144 sites, about 13 Å or more from their images", "formation energy, eV per atom": {"r²SCAN": -0.89, "r²SCAN+rVV10": -0.94, "PBEsol": -0.85, "RPBE": -0.58}, "r²SCAN mean Bader charges, e": {"Ir": 1.75, "O": -0.87}}, "forms": {"as an interstitial": {"solution energy, eV": {"from H₂ gas": {"static": {"r²SCAN": 0.03, "r²SCAN+rVV10": 0.01, "PBEsol": 0.09, "RPBE": 0.27}, "with zero-point energies": {"r²SCAN": 0.22, "r²SCAN+rVV10": 0.2, "PBEsol": 0.28, "RPBE": 0.46}}}, "agreement": "r²SCAN, r²SCAN+rVV10, PBEsol and RPBE put the static solution energy from H₂ gas from 0.01 to 0.27 eV.", "log₁₀ of the solubility in this form": {"under H₂": {"100 °C": {"r²SCAN": -5.6, "r²SCAN+rVV10": -5.4, "PBEsol": -6.5, "RPBE": -8.9}, "400 °C": {"r²SCAN": -4.7, "r²SCAN+rVV10": -4.6, "PBEsol": -5.2, "RPBE": -6.5}, "800 °C": {"r²SCAN": -4.3, "r²SCAN+rVV10": -4.2, "PBEsol": -4.6, "RPBE": -5.4}}}, "r²SCAN's lowest form": {"form": "The guest lies 1.27 Å from the nearest site, which is one of O.", "guest's nearest atoms' distances, Å": {"O": [0.99]}, "guest's Bader charge, e": 0.65, "guest's Bader volume, Å³": 1.2, "quanta of the guest's vibrations, meV": [122, 141, 390], "relaxation volume, Å³": 3.3, "strain energy of the fixed cell, eV": 0.01, "atoms around the guest (x y z from it, Å)": "O 0.64 -0.76 0.00; O -0.86 1.75 0.00; O -1.48 -0.47 1.60; O -1.48 -0.47 -1.60; Ir 2.29 0.48 0.00; Ir -2.34 0.41 0.00; Ir -0.08 -1.85 1.62; Ir -0.08 -1.85 -1.62; O 1.38 1.31 1.59; O 1.38 1.31 -1.59; O -0.91 -2.70 0.00; Ir -0.04 2.67 1.59; Ir -0.04 2.67 -1.59; O 0.80 -0.97 3.18; O 0.80 -0.97 -3.18; O 3.08 -0.44 1.59; O 3.08 -0.44 -1.59"}}, "at the Ir vacancy": {"lone vacancy's formation energy, eV": {"r²SCAN": 3.89, "r²SCAN+rVV10": 3.99, "PBEsol": 3.05, "RPBE": 2.29}, "solution energy, with the making of the vacancy, eV": {"from H₂ gas": {"static": {"r²SCAN": 2.04, "r²SCAN+rVV10": 2.08, "PBEsol": 1.3, "RPBE": 0.97}, "with zero-point energies": {"r²SCAN": 2.19, "r²SCAN+rVV10": 2.24, "PBEsol": 1.46, "RPBE": 1.13}}}, "binding energy, eV": {"static": {"r²SCAN": 1.88, "r²SCAN+rVV10": 1.92, "PBEsol": 1.83, "RPBE": 1.59}, "with zero-point energies": {"r²SCAN": 1.92, "r²SCAN+rVV10": 1.96, "PBEsol": 1.87, "RPBE": 1.63}}, "agreement": "r²SCAN, r²SCAN+rVV10, PBEsol and RPBE put the static binding energy from 1.59 to 1.92 eV, a spread of 18% of r²SCAN's value.", "log₁₀ of the vacancies per host atom that would trap half of the guests": {"100 °C": {"r²SCAN": -26.4, "r²SCAN+rVV10": -27.0, "PBEsol": -25.8, "RPBE": -22.6}, "400 °C": {"r²SCAN": -15.0, "r²SCAN+rVV10": -15.3, "PBEsol": -14.7, "RPBE": -12.8}, "800 °C": {"r²SCAN": -9.7, "r²SCAN+rVV10": -9.9, "PBEsol": -9.5, "RPBE": -8.4}}, "in r²SCAN": {"form": "The guest lies 0.96 Å from the nearest site, which is one of O. Site with no atom of its own within 0.7 Å: Ir (1.1 Å from the guest).", "guest's nearest atoms' distances, Å": {"O": [0.98]}, "guest's Bader charge, e": 0.71, "guest's Bader volume, Å³": 1.5, "quanta of the guest's vibrations, meV": [56, 110, 416], "relaxation volume, Å³": -3.5, "strain energy of the fixed cell, eV": 0.01, "atoms around the guest (x y z from it, Å)": "O 0.89 0.41 0.00; O -1.39 -0.04 1.60; O -1.39 -0.04 -1.60; O 0.34 -1.81 1.62; O 0.34 -1.81 -1.62; Ir 1.71 1.32 1.60; Ir 1.71 1.32 -1.60; O -1.92 2.15 0.00; O -1.98 -2.37 0.00; O 0.32 2.70 1.59; O 0.32 2.70 -1.59; Ir -0.54 -0.94 3.11; Ir -0.54 -0.94 -3.11; O 0.85 0.45 3.18; O 0.85 0.45 -3.18; O 2.57 2.17 0.00; Ir -2.76 1.28 1.60; Ir -2.76 1.28 -1.60; O 2.55 -2.32 0.00; O 3.10 -0.07 1.59; O 3.10 -0.07 -1.59"}}, "at the O vacancy": {"lone vacancy's formation energy, eV": {"r²SCAN": 3.6, "r²SCAN+rVV10": 3.71, "PBEsol": 3.5, "RPBE": 2.9}, "solution energy, with the making of the vacancy, eV": {"from H₂ gas": {"static": {"r²SCAN": 2.8, "r²SCAN+rVV10": 2.89, "PBEsol": 2.8, "RPBE": 2.46}, "with zero-point energies": {"r²SCAN": 2.84, "r²SCAN+rVV10": 2.92, "PBEsol": 2.84, "RPBE": 2.5}}}, "binding energy, eV": {"static": {"r²SCAN": 0.83, "r²SCAN+rVV10": 0.83, "PBEsol": 0.79, "RPBE": 0.71}, "with zero-point energies": {"r²SCAN": 0.98, "r²SCAN+rVV10": 0.99, "PBEsol": 0.94, "RPBE": 0.87}}, "agreement": "r²SCAN, r²SCAN+rVV10, PBEsol and RPBE put the static binding energy from 0.71 to 0.83 eV, a spread of 14% of r²SCAN's value.", "log₁₀ of the vacancies per host atom that would trap half of the guests": {"100 °C": {"r²SCAN": -13.2, "r²SCAN+rVV10": -13.3, "PBEsol": -12.7, "RPBE": -11.6}, "400 °C": {"r²SCAN": -7.4, "r²SCAN+rVV10": -7.4, "PBEsol": -7.1, "RPBE": -6.5}, "800 °C": {"r²SCAN": -4.7, "r²SCAN+rVV10": -4.8, "PBEsol": -4.6, "RPBE": -4.2}}, "in r²SCAN": {"form": "The guest is on a site of O, 0.0 Å from its centre.", "guest's nearest atoms' distances, Å": {"Ir": [1.91, 1.94, 1.94], "O": [2.46]}, "guest's Bader charge, e": -0.27, "guest's Bader volume, Å³": 5.0, "quanta of the guest's vibrations, meV": [81, 103, 156], "relaxation volume, Å³": -2.2, "strain energy of the fixed cell, eV": 0.0, "atoms around the guest (x y z from it, Å)": "Ir -1.35 -1.35 0.00; Ir 0.85 0.85 1.52; Ir 0.85 0.85 -1.52; O 1.74 1.74 0.00; O -0.54 2.25 1.57; O 2.25 -0.54 1.57; O -0.54 2.25 -1.57; O 2.25 -0.54 -1.57; O -2.24 -0.51 1.59; O -0.51 -2.24 1.59; O -2.24 -0.51 -1.59; O -0.51 -2.24 -1.59; O 0.00 0.00 3.15; O 0.00 0.00 -3.15; O -2.78 1.73 0.00; O 1.73 -2.78 0.00; Ir -1.40 3.12 0.00; Ir 3.12 -1.40 0.00"}}}, "run_times": ["a perfect crystal, relaxed in r²SCAN in VASP, 3 runs (1 to 6 atoms): 86 to 685 s each on 32 vCPUs (AMD EPYC, Intel Xeon).", "a perfect crystal, relaxed in PBEsol in VASP, 2 runs (1 to 6 atoms): 42 to 514 s each on 32 vCPUs (AMD EPYC).", "a perfect crystal, relaxed in RPBE in VASP, 2 runs (1 to 6 atoms): 52 to 470 s each on 32 vCPUs (AMD EPYC).", "a perfect crystal, relaxed in r²SCAN+rVV10 in VASP, 2 runs (1 to 6 atoms): 92 to 683 s each on 32 vCPUs (AMD EPYC).", "a reference gas, relaxed in r²SCAN in VASP, with its vibrations, 2 runs (2 atoms): 197 to 478 s each on 16 vCPUs (AMD EPYC).", "a reference gas, relaxed in PBEsol in VASP, with its vibrations, 2 runs (2 atoms): 195 to 297 s each on 16 vCPUs (AMD EPYC).", "a reference gas, relaxed in RPBE in VASP, with its vibrations, 2 runs (2 atoms): 90 to 297 s each on 16 vCPUs (AMD EPYC).", "a reference gas, relaxed in r²SCAN+rVV10 in VASP, with its vibrations, 2 runs (2 atoms): 550 to 1,077 s each on 16 vCPUs (AMD EPYC).", "single points in r²SCAN and r²SCAN+rVV10 in VASP, with Bader charges by critic2, and r²SCAN's levels on the fine mesh, 8 runs (143 to 145 atoms): 6,066 to 14,634 s each on 32 vCPUs (AMD EPYC, Intel Xeon).", "a PBEsol single point in VASP, on the coarse mesh, 8 runs (143 to 145 atoms): 1,223 to 1,568 s each on 16 vCPUs (AMD EPYC, Intel Xeon).", "a RPBE single point in VASP, on the coarse mesh, 8 runs (143 to 145 atoms): 1,253 to 1,957 s each on 16 vCPUs (AMD EPYC, Intel Xeon).", "a search for forms and paths with the learned potential PET-MAD-S 1.6, which only proposes structures (145 atoms): 2,224 s on 8 vCPUs (AMD EPYC).", "a search for forms and paths with the learned potential PET-OMat-S 1.0, which only proposes structures (145 atoms): 1,024 s on 8 vCPUs (AMD EPYC).", "the choice of the next runs, with any further paths from the learned potential PET-MAD-S 1.6, 4 runs: 2 to 3 s each on 4 vCPUs (AMD EPYC, Intel Xeon).", "a r²SCAN single point in VASP, to screen a proposed structure, 14 runs (144 to 145 atoms): 778 to 2,714 s each on 16 vCPUs (AMD EPYC, Intel Xeon).", "a r²SCAN relaxation in VASP, with the guest's force constants, 5 runs (144 to 145 atoms): 3,574 to 6,734 s each on 32 vCPUs (AMD EPYC, Intel Xeon).", "a r²SCAN search for a saddle in VASP, with the guest's force constants and a descent to its ends, 2 runs (145 atoms): 5,781 to 7,290 s each on 32 vCPUs (AMD EPYC).", "PBEsol single points in VASP, with and without spin, 4 runs (144 to 145 atoms): 2,393 to 3,513 s each on 16 vCPUs (AMD EPYC, Intel Xeon).", "a search for single sites' forms with the learned potential PET-MAD-S 1.6, which only proposes structures, 2 runs (143 atoms): 1,388 to 1,789 s each on 4 vCPUs (AMD EPYC).", "a search for single sites' forms with the learned potential PET-OMat-S 1.0, which only proposes structures, 2 runs (143 atoms): 1,031 to 1,312 s each on 4 vCPUs (AMD EPYC).", "a r²SCAN relaxation in VASP, 2 runs (143 atoms): 1,878 to 2,682 s each on 32 vCPUs (AMD EPYC).", "a search for the guest's forms at a vacancy with the learned potential PET-MAD-S 1.6, which only proposes structures, 4 runs (144 atoms): 281 to 475 s each on 8 vCPUs (AMD EPYC, Intel Xeon).", "a search for the guest's forms at a vacancy with the learned potential PET-OMat-S 1.0, which only proposes structures, 2 runs (144 atoms): 296 to 363 s each on 8 vCPUs (AMD EPYC)."]}